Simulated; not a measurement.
{"formula": "La5Al2Se2", "space_group": "Cmce", "property": "orbital make-up of the electronic states", "method": {"name": "r²SCAN+rVV10, with Löwdin's projections of the states", "program": "our DFT code", "known_error": "In our tests on 61 crystals, our DFT code and VASP agreed within 0.05 eV on a centre and 1 point on a share nine times in ten, but another choice of orbitals often changes a share by 10 to 60% of itself, and typically moves a centre by 0.1 eV, or by 0.3 for an early metal's d and 0.7 for a metal's p."}, "notes": ["Our DFT code projects the states on free atoms' orbitals, made orthogonal by Löwdin's method, and our own script averages over energy, so counts and shares are approximate.", "A shell's centre is the mean energy of the middle 80% of its filled states, over all its element's atoms, and its marks are the means around their 10% and 90% points. Its count includes its share of the bonds, so a formally empty shell has one too.", "Energies are from the Fermi level, and states are counted down to −12 eV, or −17 for La 5d, Al 3p and Se 4p. A shell may have gaps between its marks, so its centre is a mean and needn't be a level. Weight in a distant band can pull a mark far out, and the centre too.", "Densities of states are of both spins, and are converged to about 5%, except beside narrow peaks and in dips. Those at the Fermi level are averaged over about 0.1 eV, so beside a steep edge they take in its tail.", "The rest of the states lies in shells that aren't named, such as most elements' outer s, or in no orbital, as between the atoms. Most metals' empty p shells aren't projected on, so their neighbours' counts and shares take in part of that weight.", "The d shell of La is wide enough to take in part of the neighbours' states, so its weight in the filled states and at the Fermi level can be too high.", "The f shell of La is empty in the free atom, so its count is mixed in from other states, and its weight in the filled states and at the Fermi level depends much on the projection.", "These states are calculated without spin–orbit coupling, which would split Se 4p."], "caution": "The crystal's structure or ground state is in some doubt; see the notes after the results.", "values": {"filled_shells": {"La 5d": {"electrons_per_atom": 2.2, "centre_eV": -1.87, "lower_mark_eV": -5.5, "upper_mark_eV": -0.2}, "La 4f": {"electrons_per_atom": 0.1, "centre_eV": -1.63, "lower_mark_eV": -4.3, "upper_mark_eV": -0.1}, "Al 3p": {"electrons_per_atom": 2.2, "centre_eV": -1.31, "lower_mark_eV": -3.5, "upper_mark_eV": -0.5}, "Se 4p": {"electrons_per_atom": 4.4, "centre_eV": -4.24, "lower_mark_eV": -4.8, "upper_mark_eV": -3.5}}, "states_at_the_fermi_level_per_eV_per_atom": 0.92, "mean_states_per_eV_per_atom_in_ranges_from_the_fermi_level": {"−1.5 to 0 eV": 0.78, "−0.3 to 0 eV": 0.93, "0 to 0.3 eV": 0.89, "0 to 1.5 eV": 1.05}, "shares_at_the_fermi_level_percent": {"La 5d": 76, "Al 3p": 10, "La 4f": 6, "Se 4p": 1, "the rest": 6}, "states_at_the_fermi_level_per_eV_per_atom_of_its_element": {"La 5d": 1.27, "La 4f": 0.1, "Al 3p": 0.42, "Se 4p": 0.061}}, "structure": {"cell": {"a": 15.641, "b": 8.113, "c": 8.21}, "sites": [["La", "4a", 0, 0, 0], ["La", "16g", 0.1438, 0.1728, 0.3347], ["Al", "8f", 0, 0.1158, 0.6147], ["Se", "8d", 0.1964, 0, 0]], "relaxed_in": "r²SCAN+rVV10", "starting_structure": "a guess, made by putting other elements into a known structure and scaling its cell"}, "ground_state": {"method": "r²SCAN+rVV10", "program": "our DFT code", "energy_above_hull_meV_per_atom": 83, "magnetic_order": "ferromagnetic", "kind_of_order_is_decided_in_this_method": false}, "notes_on_the_results": {"notes": ["Within 1.5 eV of the Fermi level the density of states, per eV and atom and averaged over about 0.1 eV, is highest (2.06) at the upper end of that range. Within 1.5 eV of the Fermi level it is lowest (0.50) at −0.60 eV.", "The remaining notes are on the crystal's structure and ground state.", "DFT often gives a metal weak moments that the real one lacks, so this one's may not be real."]}, "run_times": {"this_property": ["Our DFT code, r²SCAN+rVV10 single point with density of states, 2 runs (18 atoms, 648-point k-mesh for the density of states, spin-polarised): 2.1 min (5×5×5 k-mesh) and 4.1 min (448 k-points) on 16 vCPUs (AMD EPYC)."]}}